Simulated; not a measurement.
{"property": "nucleation of a metal on a surface: a small cluster, flat against heaped", "metal": "W", "atoms": 4, "substrate": "α-cristobalite SiO₂(101) with 4.9 Si–H per nm²", "series": ["W clusters on α-cristobalite SiO₂(101) with 4.9 Si–H per nm², by the number of atoms", "Clusters of 4 atoms on α-cristobalite SiO₂(101) with 4.9 Si–H per nm², by the metal", "Clusters of 4 W atoms, by the substrate"], "slab": "The slab was cut from the bulk crystal, with two sheets of tetrahedra. Its lowest layers are held at the bulk's places, and their cut bonds are capped with H. Its top was annealed with the learned potential PET-MAD-S 1.6, and r²SCAN+rVV10 then chose among several forms. Its cell has 104 atoms.", "method": "Plane-wave PAW DFT, with a dipole correction, a 2×2 k-mesh and 0.03 eV of Gaussian smearing, from which the energies are extrapolated to none. r²SCAN+rVV10 (cutoff 570 eV) chose the structures. PBEsol (510 eV) and rev-vdW-DF2 (510 eV) relaxed those again wherever they give a value, with no wider search. All are on r²SCAN+rVV10's lattice. HSE06+D3(BJ) (510 eV) gives single points on r²SCAN+rVV10's structures. In the DFT code each final energy had a search for lower electronic states with collinear spins, which doesn't try every magnetic order. There is no spin–orbit, zero-point or thermal term, and no vibrations were calculated. The free atom is in each method's lowest state, which needn't be the real atom's.", "search": "The learned potentials PET-MAD-S v1.6.0 and PET-OMat-S v1.0.0 (with D3) and a third one relaxed 486 random, grown and altered starts, and any that split or came within 4.3 Å of its periodic image was dropped. r²SCAN+rVV10 at 450 eV on a 1×1 k-mesh shifted off Γ began to relax 21 of their low structures, and went on with 11, of which 5 had the full settings. A potential also chose some of the relaxations' steps, but every structure here ends on DFT's own forces (at most 0.06 eV/Å, or 0.08 in the other relaxed methods).", "definitions": "A cluster is heaped if an atom sits on top of others, or stands over 1.2 Å above one and clearly further from the slab, so an upright one counts. Any other is called flat, and can be tilted, puckered or even three-dimensional. Either may be a saddle. One under which a bond of the slab has parted counts apart, as reacted. Reactions, alloying and defects weren't searched for. But for their difference, the energies are of the lower of flat and heaped, and a positive binding is a gain.", "known_errors": "This method missed our own marks against measurements. In r²SCAN+rVV10, dimers' binding on metals had a median error of 47% (0.09 eV; always guessing the measured median gives 34%), too strong in 6 of 14, with the right sign in 10 of 11 changes over 0.1 eV. Lone atoms' binding, nearly all on metals, had a median error of 26% (0.53 eV; always guessing the measured median gives 15%), too strong in 21 of 26, with the right sign in 48 of 62 changes over 0.1 eV. Whether the flat cluster of six is the lower gave the observed wetting in 50 of 59 pairs, and wrongly said 'wets' in 9 and 'does not wet' in 0, while guessing that metals alone are wetted gets 50. No nitride, silica or passivated face was among these. A search of twice the effort from another seed, on 25 random pairs of this sort, ended over 0.1 eV lower for 8 of 129 structures and as much higher for 1 (by at most 1.2 eV, or 11% of that one's binding against free atoms). It found 6 forms that the first hadn't, and missed 3. With a denser mesh (and a metal one layer thicker) or a wider sheet, the binding per atom of 12 clusters of four against free atoms moved by at most 0.09 eV (2%). Heaped less flat moved by at most 0.11 eV (10% of its mean size), but for one case whose new search missed the lowest heap, by 2.0 eV.", "doubts": ["Some of these results are doubtful; see the notes after them."], "energies_eV": {"binding per atom, against lone adatoms": {"r²SCAN+rVV10": 3.22, "PBEsol": 4.08, "rev-vdW-DF2": 3.97, "HSE06+D3(BJ)": 2.92}, "binding of the last atom, against a lone adatom": {"r²SCAN+rVV10": 5.04, "rev-vdW-DF2": 5.69}, "energy per atom over the bulk metal": {"r²SCAN+rVV10": 4.71, "PBEsol": 4.56, "rev-vdW-DF2": 4.36}, "binding per atom, against free atoms": {"r²SCAN+rVV10": 3.64, "PBEsol": 4.59, "rev-vdW-DF2": 4.37, "HSE06+D3(BJ)": 3.44}, "binding against two clusters, of 2 and 2 atoms": {"r²SCAN+rVV10": 5.31, "HSE06+D3(BJ)": 4.91}}, "agreement_on_the_sign": {"binding per atom, against lone adatoms": "all 4 methods agree"}, "forms_not_found": {"flat": "Of the flat structures that r²SCAN+rVV10 followed, 4 became heaped and 5 reacted with the surface."}, "reacted_over_the_lowest_intact_in_r²SCAN+rVV10_eV": -3.65, "structures_in_r²SCAN+rVV10": {"surface_cell_ang": [[12.86, 0.0], [-2.05, 12.69]], "heaped": {"shape": "three-dimensional", "raised_atoms": 2, "distances_between_neighbours_ang": [2.27, 2.32, 2.38, 2.38, 2.59, 2.59], "each_atom's_nearest_in_the_slab_ang": ["H 3.16", "O 2.33", "O 2.36", "H 4.05"], "heights_over_the_clean_slab's_highest_atom_but_H_ang": [3.54, 1.94, 1.98, 4.05], "largest_move_of_a_slab_atom_but_H_ang": 0.28, "bader_charge_e": 0.21, "atoms'_Hirshfeld_moments_muB": [-0.2, 0.2, -0.1, 0.2], "moment_of_the_cell_muB": 0.0, "highest_filled_and_lowest_empty_level_on_the_mesh_from_the_vacuum_eV": [-3.62, -2.82], "binding_within_the_cluster_lifted_off_and_frozen_eV": 13.22, "binding_of_that_frozen_cluster_to_the_slab_eV": 1.35, "distance_to_its_periodic_image_ang": 10.9, "atoms_from_its_middle_ang": ["W 0.47 1.23 0.67", "W 0.88 -0.76 -0.94", "W -1.13 0.40 -0.90", "W -0.22 -0.87 1.17"], "nearest_slab_atoms_ang": ["O 1.38 -2.08 -2.79", "O -2.24 1.02 -2.88", "H -3.71 -0.38 -1.52", "O 2.49 0.18 -3.39", "Si 0.05 -3.10 -2.82", "H 1.67 2.22 -2.08", "Si -3.61 0.09 -2.92", "H -0.10 -3.85 -1.57", "Si 2.37 -1.35 -3.90", "Si -1.31 1.86 -3.96"]}, "reacted": {"shape": "three-dimensional", "distances_between_neighbours_ang": [2.26, 2.36, 2.4, 2.52, 2.53, 2.57], "each_atom's_nearest_in_the_slab_ang": ["H 1.89, H 1.94, Si 2.54", "H 2.09, O 2.32, O 2.51", "H 1.98", "H 1.89, Si 2.55"], "heights_over_the_clean_slab's_highest_atom_but_H_ang": [2.46, 1.04, 3.29, 2.05], "slab_bonds_parted": {"H–Si": 2}, "largest_move_of_a_slab_atom_but_H_ang": 0.56, "bader_charge_e": 1.81, "atoms'_Hirshfeld_moments_muB": [0.0, 0.0, 0.0, 0.0], "moment_of_the_cell_muB": 0.0, "highest_filled_and_lowest_empty_level_on_the_mesh_from_the_vacuum_eV": [-4.32, -3.23], "distance_to_its_periodic_image_ang": 10.7, "atoms_from_its_middle_ang": ["W 0.79 1.22 0.25", "W 0.42 -0.83 -1.17", "W 0.22 -0.96 1.08", "W -1.43 0.56 -0.16"], "nearest_slab_atoms_ang": ["H 1.26 0.50 1.94", "H -0.86 2.09 0.79", "H 1.46 -2.60 -1.56", "O -1.03 -1.46 -2.86", "O 1.90 0.11 -2.96", "Si 1.80 1.57 -2.05", "Si -1.97 -0.04 -2.59", "Si 1.64 -3.29 -2.90"]}}, "states_in_HSE06+D3(BJ)": {"heaped": {"moment_of_the_cell_muB": 0.0, "highest_filled_and_lowest_empty_level_on_the_mesh_from_the_vacuum_eV": [-3.72, -2.62]}, "clean slab": {"band_edges_from_the_vacuum_on_a_2x2_mesh_through_Gamma_eV": [-8.93, -0.38]}}, "lone_adatom": {"binding_against_the_free_atom_eV": {"r²SCAN+rVV10": 0.42, "PBEsol": 0.5, "rev-vdW-DF2": 0.4, "HSE06+D3(BJ)": 0.52}, "in_r²SCAN+rVV10": {"each_atom's_nearest_in_the_slab_ang": ["H 2.26, H 2.35"], "heights_over_the_clean_slab's_highest_atom_but_H_ang": [1.9], "largest_move_of_a_slab_atom_but_H_ang": 0.04, "bader_charge_e": 0.12, "atoms'_Hirshfeld_moments_muB": [5.4], "moment_of_the_cell_muB": 6.0, "highest_filled_and_lowest_empty_level_on_the_mesh_from_the_vacuum_eV": [-4.29, -1.74]}}, "free_atom's_unpaired_electrons": {"r²SCAN+rVV10": 6.0, "PBEsol": 6.0, "rev-vdW-DF2": 6.0, "HSE06+D3(BJ)": 6.0}, "bulk_metal_cohesive_energy_eV": {"r²SCAN+rVV10": 8.35, "PBEsol": 9.14, "rev-vdW-DF2": 8.73}, "clean_slab_in_r²SCAN+rVV10": {"band_edges_from_the_vacuum_on_a_2x2_mesh_through_Gamma_eV": [-8.14, -0.75]}, "other_runs": "Those of the lone adatom, the clean slab and the other references are in this pair's record of two atoms, and each smaller cluster's in its own.", "notes_on_the_results": {"doubts": ["With 1, 2, 3 and 4 W a reacted structure lies lower in r²SCAN+rVV10, so the intact ones that the energies use are only metastable."]}, "run_times": ["relaxations with a learned potential, and not DFT, 5 runs (108 atoms): 1 to 30 s each on one shared H100.", "search for a cluster's structures on the learned potential PET-MAD-S v1.6.0 (108 atoms): 1,674 s on 8 vCPUs (AMD EPYC).", "search for a cluster's structures on the learned potential PET-OMat-S v1.0.0 (108 atoms): 641 s on 8 vCPUs (AMD EPYC).", "r²SCAN+rVV10 points of a first look at a cluster, in the DFT code, 8 runs (108 atoms): 242 to 1,836 s each on 8 vCPUs (AMD EPYC, Intel Xeon).", "r²SCAN+rVV10 points of a first look at a cluster (first steps chosen on PET-OMat-S v1.0.0, corrected to them), in the DFT code, 11 runs (108 atoms): 344 to 1,066 s each on 8 vCPUs (AMD EPYC, AMD EPYC 9755, Intel Xeon).", "r²SCAN+rVV10 points of a first look at a cluster (first steps chosen on PET-MAD-S v1.6.0, corrected to them), in the DFT code, 2 runs (108 atoms): 452 to 678 s each on 8 vCPUs (AMD EPYC 9755).", "r²SCAN+rVV10 points that relax a cluster, in the DFT code, 6 runs (108 atoms): 88 to 333 s each on 8 vCPUs (AMD EPYC).", "r²SCAN+rVV10 points that relax a cluster (first steps chosen on PET-OMat-S v1.0.0, corrected to them), in the DFT code, 4 runs (108 atoms): 1,057 to 2,632 s each on 8 vCPUs (AMD EPYC, Intel Xeon).", "r²SCAN+rVV10 points that relax a cluster (first steps chosen on PET-MAD-S v1.6.0, corrected to them), in the DFT code (108 atoms): 706 s on 8 vCPUs (AMD EPYC).", "r²SCAN+rVV10 points that relax a cluster, with the search for lower states, in the DFT code, 8 runs (108 atoms): 449 to 3,557 s each on 16 vCPUs (AMD EPYC, Intel Xeon).", "PBEsol points that relax a cluster, with the search for lower states, in the DFT code (108 atoms): 336 s on 16 vCPUs (Intel Xeon).", "rev-vdW-DF2 points that relax a cluster, with the search for lower states, in the DFT code (108 atoms): 287 s on 16 vCPUs (AMD EPYC).", "HSE06+D3(BJ) single point of a cluster on its slab, with the search for lower states, in the DFT code (108 atoms): 131 s on one H100.", "r²SCAN+rVV10 single points of a cluster lifted off its slab, with the search for lower states, in the DFT code (4 atoms): 287 s on 8 vCPUs (Intel Xeon)."]}